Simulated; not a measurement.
{"formula": "Bi3OsO8", "space_group": "P-1", "property": "magnetic ground state among collinear orders", "method": {"name": "r²SCAN", "program": "dft", "known_error": "On insulators without a U in our tests, it told rightly whether a magnet has a net moment or is an antiferromagnet in 124 of 135, missed measured ordered moments by 0.4 μB on average, and gave an order to 9 of 22 that really have none. Its competing phases and elements may have used any of our builds. Put on one zero, their energies agreed within 0.13 meV per atom in nine of ten, but about one magnetic run in fifty ended in another state."}, "notes": ["The moments are spins alone, and a site's is that within a sphere whose radius is about 0.4 of its atom's shortest bond. That holds only a third to three quarters of a 4d or 5d ion's spin.", "A label such as O5 counts that element's sites, in the structure's order.", "The values with spin–orbit coupling rest on a further run, with no atom moved and the spins started along c. All the others leave it out.", "The magnetic orders were compared without spin–orbit coupling, which is strong on Os, and can change which is lowest."], "caution": "Some of these results are doubtful; see the notes after them.", "values": {"magnetic_order": "antiferromagnetic", "kind_of_order_is_decided_in_this_method": true, "net_moment_μB_per_formula_unit": 0.0, "site_moments_μB": {"Os": [0.34, -0.34], "O5": [0.04, -0.04], "O4": [0.05, -0.05], "O2": [0.07, -0.07], "O8": [0.08, -0.08]}, "with_spin_orbit": {"sizes_of_spin_moments_μB": {"Os": 0.32}}, "without_it_on_the_same_k_points": {"sizes_of_spin_moments_μB": {"Os": 0.34}}, "list_of_orders": [{"order": "spins opposed in all of the Os–Os pairs at 5.12 Å, all at 5.50 Å, none at 5.52 Å and all at 5.54 Å", "energy_meV_per_magnetic_atom": -14.3}, {"order": "spins opposed in none of the Os–Os pairs at 5.12 Å, all at 5.50 Å, none at 5.52 Å and all at 5.54 Å", "energy_meV_per_magnetic_atom": -14.0}, {"order": "the ground state's order (spins opposed in all of the Os–Os pairs at 5.12 Å, all at 5.50 Å, all at 5.52 Å and all at 5.54 Å)", "energy_meV_per_magnetic_atom": -13.9}, {"order": "spins opposed in all of the Os–Os pairs at 5.12 Å, none at 5.50 Å, none at 5.52 Å and all at 5.54 Å", "energy_meV_per_magnetic_atom": -9.6}, {"order": "parallel spins", "energy_meV_per_magnetic_atom": 0}]}, "structure": {"cell": {"a": 6.389, "b": 7.342, "c": 7.619, "alpha": 112.27, "beta": 91.43, "gamma": 93.95}, "sites": [["Bi", "2i", 0.1718, 0.4053, 0.1444], ["Bi", "2i", 0.2651, 0.3049, 0.6057], ["Bi", "2i", 0.2874, 0.8897, 0.1931], ["Os", "2i", 0.2378, 0.816, 0.6783], ["O", "2i", 0.0106, 0.6749, 0.1615], ["O", "2i", 0.053, 0.1528, 0.2973], ["O", "2i", 0.1715, 0.5943, 0.462], ["O", "2i", 0.2038, 0.6678, 0.831], ["O", "2i", 0.2627, 0.9771, 0.5109], ["O", "2i", 0.3128, 0.0434, 0.8732], ["O", "2i", 0.4553, 0.6459, 0.2052], ["O", "2i", 0.4723, 0.2354, 0.3502]], "relaxed_in": "r²SCAN", "starting_structure": "a guess, made by putting other elements into another crystal's structure, and relaxing or resizing it with learned potentials"}, "ground_state": {"method": "r²SCAN", "program": "dft", "energy_above_hull_meV_per_atom": 0}, "notes_on_the_results": {"notes": ["By their coarse meshes of k-points, the list's energies can be several meV off.", "The crystal's relaxation began in space group Cmcm with 24 atoms in the primitive cell, and didn't keep that symmetry.", "Spins are opposed in all of the Os–Os pairs at 5.12 Å and in all at 5.50 Å. The spins form alternating (100) layers, 3.0 to 3.3 Å apart.", "This is the lowest state found from 27 collinear starts. The list's distances and energies, per Os, are from rougher runs with fewer k-points, on one structure close to the final one. With the two compared states relaxed and with the full k-points, this state lies 13.1 meV per Os below parallel spins. The order that is lowest in the list has no final run to set against this one, so the pattern of the opposed spins is in doubt. The list leaves out further states, from −6.1 up.", "Parallel spins gain 248 meV per Os by a distortion that changes the crystal's symmetry, to which an opposed order led, and the comparison allows for that.", "Without a U, the gap in r²SCAN of a compound with moments on an open d shell can be several times too narrow."]}}